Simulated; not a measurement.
{"material": "P-4m2 AlInAs₂(112) [zincblende (110)] on I4/mmm CaO₂(001)", "family": "junctions of semiconductors and insulators", "design": {"substrate": "CaO2", "film": "AlInAs2", "fit": 1}, "method": "One abrupt interface between two stoichiometric slabs in vacuum, at 0 K, with the film strained to the substrate. Indices are on the axes of each space group's standard setting. Each crystal was relaxed beforehand in r²SCAN+rVV10 in VASP. The learned potential PET-MAD ranked its faces and endings, and with D3 chose the arrangement, and but for magnetic metals and some other magnets set the film's thinning and inner displacements and each slab's far face, which DFT holds as they are. r²SCAN+rVV10 in our DFT code (PAW, 480 eV, dipole correction) relaxed up to 6 Å on each side of the interface, and the same atoms of each slab alone, for up to three pairs of endings. The values are those of the pair with the highest work of separation less the cost of its two cuts, which is the potential's less what the bare slabs gain in DFT. Band edges are those of the unstrained bulk crystals in HSE06, plus any spin–orbit shift from r²SCAN in VASP, lined up by the atoms' potentials in each slab's middle, and followed to the interface along any field there.", "check_against_measurements": {"summary": "The valence offsets were compared with published measurements on 103 pairs, whatever face was measured, and the conduction offsets on 40, many of them derived from measured gaps. They were 0.91 and 0.93 eV off (root mean square). Half of the valence offsets were within 0.38 eV, but 19 missed by over 1 eV, and the worst by 3.9 eV. Sorted afterwards, those with a face that is said to be made neutral by a partly filled plane, or with a warning of a field, did no better than predicting no change, and those with a gap of over 6 eV were about 1.2 eV off. The work and the dipole are unchecked. About a fifth of the library was added after this comparison: most of its magnets, ordered alloys and semimetals, every crystal of over 24 atoms, and those with Pr, Nd or a noble gas.", "properties": {"valence offset": {"bar": "missed, with a mean error in a change of 0.92 eV, against a bar of 0.35 and 1.76 for predicting no change", "least_change_taken_as_resolved": "0.95 eV"}, "conduction offset": {"bar": "missed, with a mean error in a change of 0.70 eV, against a bar of 0.35 and 1.42 for predicting no change", "least_change_taken_as_resolved": "0.95 eV"}}}, "known_limit": "Our DFT code often warns that a k-mesh, which is shifted off Γ, lacks the crystal's symmetry. For 107 bulk crystals with that warning, the HSE06 gaps were within 0.1 eV of VASP's. Its effect on the slabs is untested.", "warnings": ["AlInAs₂ is a small ordered cell, which stands for a crystal whose mixed atoms are usually disordered. Its gap and band edges may differ from a random one's by a few tenths of an eV.", "Nothing tests how far the two crystals would react in time, or whether this interface could be grown. Other faces, endings or oxygen contents can give very different values."], "caution": "Some of these results are doubtful; see the notes after them.", "substrate": {"formula": "CaO2", "space_group": "I4/mmm", "lattice_lengths_A": [3.273, 3.273, 6.634], "face": "(001)", "cells_in_the_ending": 1, "outer_planes_before_relaxing": "O, Ca at 0.8 Å, O at 1.5 Å", "on_the_relaxed_bare_face": "each element's outermost atom lies at a depth of 0.0 Å for O and 0.8 Å for Ca", "hse06_gap_eV": 5.11, "r2scan_rvv10_gap_without_spin_orbit_coupling_eV": 3.51, "spin_orbit_coupling_included": false, "bare_ionisation_energy_eV": 6.45, "bare_electron_affinity_eV": 1.34}, "film": {"formula": "AlInAs2", "space_group": "P-4m2", "lattice_lengths_A": [4.14, 4.14, 5.898], "face": "(112)", "cells_in_the_ending": 1, "outer_planes_before_relaxing": "AlInAs₂, AlInAs₂ at 2.2 Å", "on_the_relaxed_bare_face": "each element's outermost atom lies at a depth of 0.0 Å for As, 0.8 Å for In and 0.8 Å for Al", "note": "The lattice lengths are the unstrained crystal's, and the bare levels the strained film's.", "hse06_gap_eV": 1.4, "r2scan_rvv10_gap_without_spin_orbit_coupling_eV": 1.22, "spin_orbit_coupling_included": true, "bare_ionisation_energy_eV": 5.34, "bare_electron_affinity_eV": 3.94}, "fit": "2 cells of AlInAs₂(112) on 9 of CaO₂(001), with [02-1] along [100], in 96.4 Å² and 250 atoms; the film is strained by +2.6% and −3.4% in the plane and +0.1% along its normal", "values": {"valence_offset_eV": 1.76, "conduction_offset_eV": -1.95, "work_of_separation_J_per_m2": 1.57, "shortest_distance_across_A": 1.73, "interface_dipole_eV": 0.65, "alignment": "straddling (type I), with the lower conduction edge in AlInAs₂ and the higher valence edge in AlInAs₂"}, "standard_errors": {}, "definitions": {"valence_offset_eV": "The film's valence edge less the substrate's.", "conduction_offset_eV": "The film's conduction edge less the substrate's.", "work_of_separation_J_per_m2": "The energy to part the interface into two relaxed slabs, with the film still strained.", "shortest_distance_across_A": "The shortest distance between an atom of the substrate and one of the film.", "interface_dipole_eV": "How far joining raises the film's levels against the substrate's, from where a common vacuum level puts them."}, "search": ["the learned potential PET-MAD, with D3's dispersion, relaxed 32 placings, and has a work of separation of 1.55 J/m² for this one", "CaO₂ ends, before relaxing and in one cell of its face, in O, Ca at 0.8 Å, O at 1.5 Å", "AlInAs₂ ends, before relaxing and in one cell of its face, in AlInAs₂, AlInAs₂ at 2.2 Å", "AlInAs₂'s indices are on its ordered cell's axes, and its (112) is the (110) face of its parent zincblende"], "other_endings": [], "bonding": "shortest distance across 1.73 Å (As–O, the film's atom first); contacts within 1.17 times their covalent radii and 0.7 Å of both atoms' shortest: As–O 3.1 per nm² at 1.73–1.86 Å, Al–O 3.1 per nm² at 1.74–1.83 Å, In–O 1.0 per nm² at 2.22 Å, As–Ca 1.0 per nm² at 3.22 Å", "structure": {"cell_A": [[-9.819, 0.0, 0.0], [-3.273, -9.819, 0.0], [0.0, 0.0, 56.0]], "symbols": "O Ca O O Ca O O Ca O O Ca O O Ca O O Ca O O Ca O O Ca O O Ca O O Ca O O Ca O O Ca O O Ca O O Ca O O Ca O O Ca O O Ca O O Ca O O Ca O O Ca O O Ca O O Ca O O Ca O O Ca O O Ca O O Ca O O Ca O O Ca O O Ca O O Ca O O Ca O O Ca O O Ca O O Ca O O Ca O O Ca O O Ca O O Ca O O Ca O O Ca O O Ca O O Ca O O Ca O O Ca O O Ca O O Ca O O Ca O O Ca O O Ca O O Ca O O Ca O O Ca O O Ca O O Ca O As In Al As As In Al As As In Al As As In Al As As In Al As As In Al As As In Al As As In Al As As In Al As As In Al As As In Al As As In Al As As In Al As As In Al As As In Al As As In Al As As In Al As As In Al As As In Al As As In Al As As In Al As As In Al As", "substrate_atoms": 162, "positions_from_the_learned_potential_A": [[-9.82, -6.56, 7.25], [-8.19, -4.92, 8.08], [-9.82, -6.55, 8.76], [-8.2, -4.9, 10.62], [-9.83, -6.55, 11.38], [-8.18, -4.91, 12.11], [-9.82, -6.55, 13.93], [-8.18, -4.91, 14.68], [-9.82, -6.55, 15.43], [-8.18, -4.91, 17.24], [-9.82, -6.55, 18.0], [-8.18, -4.91, 18.75], [-9.82, -6.55, 20.56], [-8.17, -4.9, 21.35], [-9.71, -6.65, 22.04], [-8.28, -4.97, 23.69], [-9.9, -6.48, 24.37], [-8.08, -4.96, 25.21], [-9.82, -3.28, 7.25], [-8.19, -1.64, 8.08], [-9.82, -3.28, 8.76], [-8.2, -1.63, 10.62], [-9.83, -3.27, 11.38], [-8.18, -1.64, 12.11], [-9.82, -3.27, 13.93], [-8.18, -1.64, 14.68], [-9.82, -3.27, 15.43], [-8.18, -1.64, 17.24], [-9.82, -3.27, 18.0], [-8.18, -1.64, 18.75], [-9.82, -3.27, 20.56], [-8.17, -1.65, 21.06], [-9.86, -3.26, 22.05], [-8.21, -1.59, 24.83], [-9.77, -3.37, 24.45], [-8.24, -2.08, 26.24], [-6.55, -6.56, 7.25], [-4.91, -4.92, 8.08], [-6.55, -6.55, 8.76], [-4.92, -4.9, 10.62], [-6.56, -6.55, 11.38], [-4.91, -4.91, 12.11], [-6.55, -6.55, 13.93], [-4.91, -4.91, 14.68], [-6.55, -6.55, 15.43], [-4.91, -4.91, 17.24], [-6.55, -6.55, 18.0], [-4.91, -4.91, 18.75], [-6.55, -6.55, 20.56], [-4.91, -4.9, 21.06], [-6.49, -6.48, 22.04], [-4.86, -4.96, 24.86], [-6.48, -6.57, 24.37], [-4.73, -5.89, 26.03], [-6.55, -3.28, 7.25], [-4.91, -1.64, 8.08], [-6.55, -3.28, 8.76], [-4.92, -1.63, 10.62], [-6.56, -3.27, 11.38], [-4.91, -1.64, 12.11], [-6.55, -3.27, 13.93], [-4.91, -1.64, 14.68], [-6.55, -3.27, 15.43], [-4.91, -1.64, 17.24], [-6.55, -3.27, 18.0], [-4.91, -1.64, 18.75], [-6.55, -3.27, 20.56], [-4.96, -1.66, 21.67], [-6.61, -3.29, 22.07], [-4.95, -1.59, 23.97], [-6.43, -3.18, 25.14], [-4.68, -2.52, 26.4], [-6.55, -0.01, 7.25], [-8.19, -8.19, 8.08], [-6.55, -0.01, 8.76], [-8.2, -8.18, 10.62], [-9.83, -9.82, 11.38], [-8.18, -8.18, 12.11], [-6.55, 0.0, 13.93], [-8.18, -8.18, 14.68], [-6.55, 0.0, 15.43], [-8.18, -8.18, 17.24], [-6.55, 0.0, 18.0], [-8.18, -8.18, 18.75], [-6.55, 0.0, 20.56], [-8.18, -8.21, 21.04], [-6.6, -0.02, 22.06], [-8.19, -8.13, 24.6], [-9.8, -9.78, 24.46], [-7.35, -8.22, 25.83], [-3.28, -6.56, 7.25], [-1.64, -4.92, 8.08], [-3.27, -6.55, 8.76], [-1.65, -4.9, 10.62], [-3.28, -6.55, 11.38], [-11.46, -4.91, 12.11], [-3.27, -6.55, 13.93], [-1.64, -4.91, 14.68], [-3.27, -6.55, 15.43], [-1.64, -4.91, 17.24], [-3.27, -6.55, 18.0], [-1.64, -4.91, 18.75], [-3.27, -6.55, 20.56], [-1.64, -4.91, 21.22], [-3.26, -6.43, 22.06], [-1.76, -4.89, 23.91], [-3.21, -6.73, 24.53], [-11.38, -4.82, 25.41], [-3.28, -3.28, 7.25], [-1.64, -1.64, 8.08], [-3.27, -3.28, 8.76], [-1.65, -1.63, 10.62], [-3.28, -3.27, 11.38], [-1.64, -1.64, 12.11], [-3.27, -3.27, 13.93], [-1.64, -1.64, 14.68], [-3.27, -3.27, 15.43], [-1.64, -1.64, 17.24], [-3.27, -3.27, 18.0], [-1.64, -1.64, 18.75], [-3.27, -3.27, 20.56], [-1.67, -1.63, 21.17], [-3.29, -3.34, 22.06], [-1.54, -1.75, 23.93], [-3.31, -3.16, 24.53], [-1.66, -1.6, 25.44], [-3.28, -0.01, 7.25], [-4.91, -8.19, 8.08], [-3.27, -0.01, 8.76], [-4.92, -8.18, 10.62], [-6.56, -9.82, 11.38], [-4.91, -8.18, 12.11], [-3.27, 0.0, 13.93], [-4.91, -8.18, 14.68], [-3.27, 0.0, 15.43], [-4.91, -8.18, 17.24], [-3.27, 0.0, 18.0], [-4.91, -8.18, 18.75], [-3.27, 0.0, 20.56], [-4.9, -8.17, 21.53], [-6.62, -9.77, 22.05], [-4.92, -8.17, 23.85], [-3.2, -0.02, 24.41], [-3.96, -8.83, 26.44], [-9.82, -0.01, 7.25], [-11.46, -8.19, 8.08], [-9.82, -0.01, 8.76], [-11.47, -8.18, 10.62], [-3.28, -9.82, 11.38], [-11.46, -8.18, 12.11], [0.0, 0.0, 13.93], [-11.46, -8.18, 14.68], [0.0, 0.0, 15.43], [-11.46, -8.18, 17.24], [0.0, 0.0, 18.0], [-11.46, -8.18, 18.75], [0.0, 0.0, 20.56], [-11.47, -8.2, 21.56], [-9.79, -0.17, 22.05], [-11.42, -8.22, 23.99], [-3.37, -9.72, 24.42], [-10.35, -9.4, 26.84], [-3.9, -2.6, 48.75], [-11.49, -9.75, 47.95], [-8.2, -7.24, 47.92], [-7.45, -5.02, 48.55], [-10.42, -3.9, 46.4], [-4.67, -1.5, 46.45], [-7.99, -3.95, 46.4], [-7.26, -1.58, 46.2], [-7.15, -5.11, 44.36], [-1.43, -2.7, 44.22], [-7.98, -0.25, 44.24], [-4.02, -2.76, 44.19], [-7.15, -1.45, 42.27], [-7.98, -3.95, 42.17], [-4.72, -1.51, 42.18], [-10.56, -4.03, 42.09], [-3.89, -2.69, 40.19], [-4.72, -5.18, 40.09], [-1.46, -2.74, 40.1], [-7.3, -5.27, 40.01], [-10.45, -3.93, 38.11], [-4.73, -1.51, 38.01], [-8.02, -3.98, 38.03], [-7.31, -1.6, 37.93], [-7.19, -5.16, 36.03], [-1.47, -2.75, 35.93], [-4.76, -5.22, 35.95], [-4.05, -2.83, 35.85], [-7.2, -1.49, 33.95], [-8.02, -3.98, 33.85], [-4.77, -1.54, 33.87], [-7.34, -8.98, 33.77], [-3.93, -2.71, 31.9], [-8.03, -0.27, 31.76], [-1.51, -2.83, 31.76], [-7.32, -5.36, 31.78], [-10.49, -4.02, 29.74], [-4.76, -1.49, 29.74], [-8.06, -4.06, 29.85], [-7.34, -1.72, 29.7], [-7.27, -4.83, 27.76], [-8.08, -7.27, 27.67], [-8.03, -0.82, 27.56], [-3.92, -3.1, 27.85], [-10.44, -7.51, 48.75], [-4.94, -4.84, 47.95], [-1.66, -2.33, 47.92], [-0.9, -0.11, 48.55], [-7.14, -8.81, 46.4], [-11.21, -6.41, 46.45], [-4.72, -8.86, 46.4], [-3.98, -6.49, 46.2], [-0.6, -0.2, 44.36], [-7.98, -7.61, 44.22], [-4.71, -5.16, 44.24], [-10.57, -7.67, 44.19], [-3.88, -6.36, 42.27], [-4.7, -8.86, 42.17], [-11.27, -6.42, 42.18], [-7.29, -8.94, 42.09], [-10.44, -7.6, 40.19], [-7.99, -0.27, 40.09], [-8.01, -7.65, 40.1], [-0.75, -0.36, 40.01], [-7.18, -8.84, 38.11], [-11.27, -6.42, 38.01], [-4.75, -8.89, 38.03], [-4.04, -6.51, 37.93], [-0.64, -0.25, 36.03], [-8.01, -7.66, 35.93], [-8.03, -0.31, 35.95], [-10.6, -7.74, 35.85], [-3.93, -6.4, 33.95], [-4.75, -8.89, 33.85], [-11.32, -6.45, 33.87], [-10.61, -4.07, 33.77], [-10.49, -7.61, 31.85], [-4.73, -5.2, 31.75], [-8.06, -7.72, 31.78], [-0.81, -0.44, 31.7], [-7.28, -8.79, 29.7], [-11.24, -6.61, 29.52], [-4.86, -8.84, 29.85], [-4.02, -6.57, 29.63], [-3.73, -9.76, 27.88], [-1.43, -2.4, 27.75], [-4.95, -5.33, 27.75], [-10.6, -7.58, 27.11]], "relaxed_positions_A": [[-9.82, -6.56, 7.25], [-8.19, -4.92, 8.08], [-9.82, -6.55, 8.76], [-8.2, -4.9, 10.62], [-9.83, -6.55, 11.38], [-8.18, -4.91, 12.11], [-9.82, -6.55, 13.93], [-8.18, -4.91, 14.68], [-9.82, -6.55, 15.43], [-8.18, -4.91, 17.24], [-9.82, -6.55, 18.0], [-8.18, -4.91, 18.75], [-9.82, -6.55, 20.56], [-8.17, -4.9, 21.38], [-9.71, -6.66, 22.04], [-8.3, -4.95, 23.69], [-9.9, -6.47, 24.38], [-8.09, -4.94, 25.18], [-9.82, -3.28, 7.25], [-8.19, -1.64, 8.08], [-9.82, -3.28, 8.76], [-8.2, -1.63, 10.62], [-9.83, -3.27, 11.38], [-8.18, -1.64, 12.11], [-9.82, -3.27, 13.93], [-8.18, -1.64, 14.68], [-9.82, -3.27, 15.43], [-8.18, -1.64, 17.24], [-9.82, -3.27, 18.0], [-8.18, -1.64, 18.75], [-9.82, -3.27, 20.56], [-8.16, -1.65, 21.06], [-9.85, -3.23, 22.04], [-8.21, -1.58, 24.81], [-9.79, -3.35, 24.48], [-8.22, -2.1, 26.22], [-6.55, -6.56, 7.25], [-4.91, -4.92, 8.08], [-6.55, -6.55, 8.76], [-4.92, -4.9, 10.62], [-6.56, -6.55, 11.38], [-4.91, -4.91, 12.11], [-6.55, -6.55, 13.93], [-4.91, -4.91, 14.68], [-6.55, -6.55, 15.43], [-4.91, -4.91, 17.24], [-6.55, -6.55, 18.0], [-4.91, -4.91, 18.75], [-6.55, -6.55, 20.56], [-4.91, -4.89, 21.07], [-6.5, -6.47, 22.04], [-4.85, -4.96, 24.87], [-6.48, -6.57, 24.39], [-4.76, -5.89, 26.03], [-6.55, -3.28, 7.25], [-4.91, -1.64, 8.08], [-6.55, -3.28, 8.76], [-4.92, -1.63, 10.62], [-6.56, -3.27, 11.38], [-4.91, -1.64, 12.11], [-6.55, -3.27, 13.93], [-4.91, -1.64, 14.68], [-6.55, -3.27, 15.43], [-4.91, -1.64, 17.24], [-6.55, -3.27, 18.0], [-4.91, -1.64, 18.75], [-6.55, -3.27, 20.56], [-4.95, -1.66, 21.69], [-6.6, -3.28, 22.06], [-4.94, -1.58, 23.96], [-6.43, -3.17, 25.14], [-4.68, -2.43, 26.37], [-6.55, -0.01, 7.25], [-8.19, -8.19, 8.08], [-6.55, -0.01, 8.76], [-8.2, -8.18, 10.62], [-9.83, -9.82, 11.38], [-8.18, -8.18, 12.11], [-6.55, 0.0, 13.93], [-8.18, -8.18, 14.68], [-6.55, 0.0, 15.43], [-8.18, -8.18, 17.24], [-6.55, 0.0, 18.0], [-8.18, -8.18, 18.75], [-6.55, 0.0, 20.56], [-8.18, -8.21, 21.04], [-6.6, -0.02, 22.06], [-8.19, -8.12, 24.6], [-9.8, -9.78, 24.46], [-7.35, -8.2, 25.83], [-3.28, -6.56, 7.25], [-1.64, -4.92, 8.08], [-3.27, -6.55, 8.76], [-1.65, -4.9, 10.62], [-3.28, -6.55, 11.38], [-11.46, -4.91, 12.11], [-3.27, -6.55, 13.93], [-1.64, -4.91, 14.68], [-3.27, -6.55, 15.43], [-1.64, -4.91, 17.24], [-3.27, -6.55, 18.0], [-1.64, -4.91, 18.75], [-3.27, -6.55, 20.56], [-1.64, -4.91, 21.27], [-3.27, -6.43, 22.06], [-1.76, -4.89, 23.87], [-3.21, -6.73, 24.59], [-11.39, -4.85, 25.36], [-3.28, -3.28, 7.25], [-1.64, -1.64, 8.08], [-3.27, -3.28, 8.76], [-1.65, -1.63, 10.62], [-3.28, -3.27, 11.38], [-1.64, -1.64, 12.11], [-3.27, -3.27, 13.93], [-1.64, -1.64, 14.68], [-3.27, -3.27, 15.43], [-1.64, -1.64, 17.24], [-3.27, -3.27, 18.0], [-1.64, -1.64, 18.75], [-3.27, -3.27, 20.56], [-1.67, -1.63, 21.21], [-3.3, -3.34, 22.05], [-1.55, -1.71, 23.88], [-3.3, -3.17, 24.54], [-1.64, -1.66, 25.4], [-3.28, -0.01, 7.25], [-4.91, -8.19, 8.08], [-3.27, -0.01, 8.76], [-4.92, -8.18, 10.62], [-6.56, -9.82, 11.38], [-4.91, -8.18, 12.11], [-3.27, 0.0, 13.93], [-4.91, -8.18, 14.68], [-3.27, 0.0, 15.43], [-4.91, -8.18, 17.24], [-3.27, 0.0, 18.0], [-4.91, -8.18, 18.75], [-3.27, 0.0, 20.56], [-4.9, -8.17, 21.57], [-6.62, -9.75, 22.05], [-4.92, -8.16, 23.85], [-3.19, -0.02, 24.47], [-4.02, -8.82, 26.4], [-9.82, -0.01, 7.25], [-11.46, -8.19, 8.08], [-9.82, -0.01, 8.76], [-11.47, -8.18, 10.62], [-3.28, -9.82, 11.38], [-11.46, -8.18, 12.11], [0.0, 0.0, 13.93], [-11.46, -8.18, 14.68], [0.0, 0.0, 15.43], [-11.46, -8.18, 17.24], [0.0, 0.0, 18.0], [-11.46, -8.18, 18.75], [0.0, 0.0, 20.56], [-11.48, -8.19, 21.59], [-9.78, -0.15, 22.05], [-11.42, -8.21, 23.98], [-3.36, -9.72, 24.42], [-10.38, -9.4, 26.81], [-3.92, -2.63, 48.77], [-11.51, -9.78, 47.97], [-8.22, -7.27, 47.94], [-7.47, -5.06, 48.57], [-10.44, -3.93, 46.42], [-4.69, -1.54, 46.47], [-8.01, -3.98, 46.42], [-7.28, -1.61, 46.22], [-7.17, -5.15, 44.38], [-1.46, -2.73, 44.24], [-8.01, -0.28, 44.26], [-4.05, -2.8, 44.21], [-7.17, -1.49, 42.29], [-8.0, -3.98, 42.19], [-4.74, -1.54, 42.21], [-10.58, -4.07, 42.11], [-3.91, -2.73, 40.21], [-4.74, -5.22, 40.11], [-1.48, -2.78, 40.13], [-7.32, -5.31, 40.03], [-10.47, -3.96, 38.13], [-4.75, -1.55, 38.03], [-8.04, -4.01, 38.05], [-7.33, -1.63, 37.95], [-7.21, -5.2, 36.05], [-1.49, -2.78, 35.95], [-4.78, -5.25, 35.97], [-4.07, -2.87, 35.87], [-7.22, -1.53, 33.97], [-8.05, -4.02, 33.87], [-4.79, -1.58, 33.89], [-7.36, -9.02, 33.79], [-3.95, -2.74, 31.92], [-8.05, -0.31, 31.79], [-1.52, -2.86, 31.79], [-7.33, -5.4, 31.79], [-10.51, -4.04, 29.77], [-4.76, -1.53, 29.76], [-8.06, -4.08, 29.88], [-7.34, -1.73, 29.71], [-7.3, -4.82, 27.76], [-8.13, -7.26, 27.69], [-8.03, -0.84, 27.55], [-3.93, -3.1, 27.81], [-10.46, -7.54, 48.77], [-4.96, -4.87, 47.97], [-1.68, -2.36, 47.94], [-0.92, -0.15, 48.57], [-7.17, -8.84, 46.42], [-11.24, -6.45, 46.47], [-4.74, -8.89, 46.42], [-4.0, -6.52, 46.22], [-0.62, -0.24, 44.38], [-8.0, -7.64, 44.24], [-4.73, -5.19, 44.26], [-10.59, -7.71, 44.21], [-3.9, -6.4, 42.29], [-4.72, -8.89, 42.19], [-11.29, -6.45, 42.21], [-7.31, -8.98, 42.11], [-10.46, -7.64, 40.21], [-8.01, -0.31, 40.11], [-8.03, -7.69, 40.13], [-0.77, -0.4, 40.03], [-7.2, -8.87, 38.13], [-11.3, -6.46, 38.03], [-4.77, -8.92, 38.05], [-4.06, -6.54, 37.95], [-0.66, -0.29, 36.05], [-8.03, -7.69, 35.95], [-8.05, -0.34, 35.97], [-10.62, -7.78, 35.87], [-3.95, -6.44, 33.97], [-4.77, -8.93, 33.87], [-11.34, -6.49, 33.89], [-10.63, -4.11, 33.79], [-10.51, -7.64, 31.86], [-4.75, -5.24, 31.78], [-8.07, -7.75, 31.79], [-0.83, -0.46, 31.7], [-7.3, -8.82, 29.69], [-11.25, -6.63, 29.55], [-4.87, -8.85, 29.84], [-4.04, -6.57, 29.64], [-3.72, -9.73, 27.85], [-1.45, -2.37, 27.84], [-4.98, -5.32, 27.76], [-10.64, -7.58, 27.1]], "largest_force_eV_per_A": 0.048}, "notes_on_the_results": {"warnings": ["The joined cell has rearranged, moving an atom of O in CaO₂ by 2.2 Å, and another search could end elsewhere.", "The crystals have begun to react or mix, and the values include that. These atoms have lost at least half of their shortest bonds to their own crystal, and are bonded to the other: 2 O of CaO₂ (from O to As) and 1 O of CaO₂ (from O to Al)."]}, "run_times": ["structure search with the learned potential PET-MAD and D3 (250 atoms): 828 s on 16 vCPUs (AMD EPYC).", "r²SCAN+rVV10 potentials and edges of a bulk crystal in our DFT code, 2 runs (3 to 4 atoms): 4 s each on 16 vCPUs (AMD EPYC).", "HSE06 band edges of a bulk crystal in our DFT code, 2 runs (3 to 4 atoms): 6 to 7 s each on 16 vCPUs (AMD EPYC).", "r²SCAN+rVV10 relaxation of a slab in our DFT code, 3 runs (88 to 250 atoms): 100 to 1,447 s each on 16 vCPUs (AMD EPYC, Intel Xeon).", "r²SCAN+rVV10 single point of a slab in our DFT code, 3 runs (88 to 250 atoms): 91 to 327 s each on 16 vCPUs (Intel Xeon)."]}